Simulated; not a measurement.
{"formula": "ScMn4Si2", "space_group": "Cmmm", "property": "Bader charges", "method": {"name": "r²SCAN, with Bader's analysis of the density", "program": "our DFT code", "known_error": "In our tests on over 100 crystals, our DFT code's and VASP's mean charges of an element differed by 0.01 e in the median, and by about 0.3 e at most, in perchlorates, where our DFT code's match a calculation with all the electrons."}, "notes": ["Sites are numbered by element in the order of the structure's list, and are given only where an element's atoms differ by 0.05 e or more.", "A Bader charge is not an oxidation state: in a salt it's usually smaller, and in an alloy it also counts how the atoms share the space.", "Our own script averages the atoms' charges, and gives any maximum of the density on a bond between two like atoms of a non-metal or metalloid to those atoms.", "Electrons between the atoms, as in an electride, count as an atom's unless the density has a maximum there.", "The remaining notes are on the crystal's structure and ground state.", "r²SCAN can give a metal moments that are too large, or that the real one lacks, and can choose the wrong order.", "r²SCAN's large moments on Mn made several metals' volumes over 5% too large in our tests."], "caution": "The crystal's structure or ground state is in some doubt; see the notes after the results.", "structure": {"cell": {"a": 3.736, "b": 14.125, "c": 3.874}, "sites": [["Sc", "2a", 0, 0, 0], ["Mn", "4i", 0, 0.3156, 0], ["Mn", "4j", 0, 0.1868, 0.5], ["Si", "4j", 0, 0.4181, 0.5]], "relaxed_in": "r²SCAN", "starting_structure": "a guess, made by putting other elements into a structure that a learned potential had relaxed, and scaling its cell"}, "values": {"mean_charges_e": {"Sc": 1.6, "Mn": 0.1, "Si": -1.0}, "charges_of_unlike_sites_e": {"Mn1": 0.17, "Mn2": 0.03}, "mean_basin_volumes_Å3": {"Sc": 11.3, "Mn": 13.2, "Si": 19.0}}, "ground_state": {"method": "r²SCAN", "program": "our DFT code", "energy_above_hull_meV_per_atom": 81, "magnetic_order": "antiferromagnetic"}, "notes_on_the_results": {"notes": ["The remaining notes are on the crystal's structure and ground state.", "Another structure of this formula, one built by analogy with a form of ScFe₄Si₂, in space group P4_2/mnm, lies 47 meV per atom below the crystal."]}, "run_times": {"this_property": ["Our DFT code, r²SCAN single point with Bader charges (14 atoms, 540 k-points, spin-polarised): 56 s on 16 vCPUs (Intel Xeon)."]}}